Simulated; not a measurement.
{"material": "amorphous Si₈₄Al₁₆ oxide", "family": "silicate, aluminate and oxynitride glasses", "design": {"Al": 16, "Mg": 0, "Sr": 0, "La": 0, "Y": 0, "Sc": 0, "Ta": 0, "Ti": 0, "nitrogen": 0}, "nominal_atomic_percent": {"Si": 28.77, "Al": 5.48, "O": 65.75}, "method": "One small cell of this glass, which a learned potential quenched from the melt. r²SCAN in the DFT code relaxed the atoms without spin, in a cell whose volume the potential had set, and HSE06 was run on the result. A gap lies between a cell's highest filled and lowest empty levels at Γ, so tail and defect states count. The formation energy is from the elements' crystals and O₂ and N₂ molecules, with no correction. The quench is many orders of magnitude faster than any real melt's, and the glass has no hydrogen or pores, so a deposited film may be denser or lighter. This composition may crystallise or unmix when it is really melted.", "check_against_measurements": "None of these values has been checked against measurements.", "atoms_in_the_cell": {"Al": 4, "O": 52, "Si": 23}, "shows_crystalline_order": false, "formation_energy_ev_per_atom": -2.912, "r2scan_gap_ev": 5.006, "hse06_gap_ev": 6.107, "relaxation": {"converged": true, "steps": 5, "energy_change_ev": -0.053, "largest_force_left_ev_per_angstrom": 0.044}, "structure_from_the_learned_potential": {"cubic_cell_side_angstrom": 10.596, "positions_angstrom": {"Al": [[10.345, 1.913, 8.582], [1.929, 3.728, 7.539], [5.066, 5.611, 2.53], [4.409, 4.375, 9.811]], "O": [[0.607, 6.91, 5.211], [6.679, 5.044, 2.697], [4.953, 2.499, 4.124], [9.615, 0.507, 7.889], [1.767, 6.928, 7.688], [3.617, 5.795, 9.223], [3.578, 0.403, 9.881], [1.001, 4.379, 8.912], [4.226, 4.737, 1.097], [5.167, 4.6, 6.151], [9.389, 5.732, 6.412], [7.402, 8.74, 4.429], [3.075, 8.454, 9.466], [3.942, 6.867, 5.779], [10.563, 1.716, 4.263], [5.267, 9.077, 0.093], [7.618, 3.159, 4.198], [3.983, 5.209, 3.846], [1.104, 10.049, 3.29], [7.408, 4.52, 7.349], [10.429, 8.568, 7.251], [2.363, 2.274, 5.008], [2.801, 2.942, 2.569], [2.331, 8.856, 6.126], [8.706, 3.62, 1.798], [3.484, 0.582, 3.277], [9.101, 5.424, 3.795], [6.858, 9.478, 2.04], [5.406, 3.606, 8.66], [1.417, 4.476, 0.964], [1.32, 6.697, 10.204], [6.815, 0.671, 4.162], [1.129, 1.493, 9.584], [7.386, 4.78, 10.396], [8.287, 6.635, 8.631], [3.286, 2.949, 10.478], [2.9, 9.462, 1.362], [10.005, 10.124, 5.416], [5.3, 7.221, 1.944], [3.439, 8.698, 3.855], [7.477, 7.449, 0.417], [5.225, 9.026, 5.941], [9.068, 10.412, 3.059], [0.532, 2.67, 6.904], [2.623, 4.667, 6.28], [0.437, 4.218, 4.843], [9.288, 2.821, 9.756], [9.672, 5.386, 0.011], [6.344, 2.307, 6.348], [3.001, 2.441, 8.06], [7.852, 9.448, 6.869], [7.002, 7.02, 6.389]], "Si": [[2.521, 6.987, 9.11], [7.994, 5.989, 7.148], [10.2, 5.595, 5.018], [6.203, 8.269, 1.165], [8.722, 3.867, 0.21], [2.857, 3.801, 1.256], [8.085, 6.247, 10.157], [7.525, 10.003, 3.411], [2.705, 1.697, 9.442], [3.764, 8.409, 5.429], [0.749, 5.208, 10.249], [6.823, 8.579, 5.937], [2.693, 9.817, 2.939], [1.097, 7.824, 6.524], [6.013, 3.707, 7.174], [3.705, 9.502, 10.533], [6.439, 2.157, 4.715], [9.456, 9.85, 6.917], [3.433, 2.091, 3.801], [10.372, 0.121, 3.979], [8.024, 4.342, 3.148], [3.868, 5.283, 5.468], [0.794, 2.699, 5.244]]}}, "structure_relaxed_by_dft": {"cubic_cell_side_angstrom": 10.596, "positions_angstrom": {"Al": [[10.336, 1.885, 8.592], [1.937, 3.735, 7.54], [5.062, 5.627, 2.531], [4.391, 4.364, 9.798]], "O": [[0.61, 6.891, 5.212], [6.68, 5.057, 2.679], [4.953, 2.507, 4.126], [9.617, 0.485, 7.889], [1.775, 6.921, 7.689], [3.605, 5.784, 9.211], [3.562, 0.401, 9.879], [1.005, 4.389, 8.913], [4.21, 4.746, 1.092], [5.17, 4.6, 6.147], [9.387, 5.72, 6.412], [7.402, 8.748, 4.435], [3.082, 8.451, 9.474], [3.942, 6.868, 5.788], [10.556, 1.694, 4.285], [5.269, 9.094, 0.103], [7.612, 3.174, 4.19], [3.988, 5.214, 3.852], [1.114, 10.037, 3.313], [7.405, 4.522, 7.363], [10.429, 8.548, 7.258], [2.361, 2.288, 5.001], [2.805, 2.936, 2.556], [2.322, 8.851, 6.11], [8.709, 3.623, 1.791], [3.485, 0.58, 3.282], [9.091, 5.434, 3.795], [6.868, 9.49, 2.048], [5.422, 3.6, 8.671], [1.41, 4.472, 0.954], [1.32, 6.711, 10.209], [6.823, 0.68, 4.164], [1.125, 1.492, 9.581], [7.401, 4.795, 10.401], [8.292, 6.645, 8.626], [3.272, 2.954, 10.47], [2.908, 9.467, 1.37], [9.992, 10.093, 5.415], [5.302, 7.245, 1.952], [3.459, 8.696, 3.852], [7.473, 7.451, 0.41], [5.224, 9.028, 5.933], [9.078, 10.414, 3.055], [0.546, 2.662, 6.911], [2.613, 4.672, 6.27], [0.418, 4.205, 4.838], [9.276, 2.826, 9.751], [9.665, 5.387, 10.59], [6.354, 2.316, 6.345], [3.02, 2.459, 8.059], [7.851, 9.429, 6.887], [7.004, 7.018, 6.376]], "Si": [[2.521, 6.987, 9.116], [7.989, 5.992, 7.147], [10.191, 5.588, 5.018], [6.208, 8.292, 1.173], [8.724, 3.873, 0.202], [2.851, 3.796, 1.247], [8.095, 6.254, 10.151], [7.54, 10.008, 3.422], [2.698, 1.695, 9.426], [3.763, 8.405, 5.43], [0.749, 5.22, 10.25], [6.821, 8.583, 5.942], [2.698, 9.81, 2.947], [1.099, 7.816, 6.523], [6.016, 3.705, 7.175], [3.703, 9.506, 10.535], [6.442, 2.164, 4.714], [9.45, 9.826, 6.919], [3.43, 2.093, 3.798], [10.376, 0.099, 3.987], [8.018, 4.353, 3.139], [3.871, 5.287, 5.472], [0.789, 2.688, 5.251]]}}, "run_times": ["a learned potential's quench at 7 K/ps in LAMMPS, 4 melts to a run, 4 runs (400 atoms): 4,204 to 4,544 s each on 4 vCPUs (AMD EPYC).", "a learned potential's quench of 6 small cells in LAMMPS (79 atoms): 260 s on 4 vCPUs (AMD EPYC).", "r²SCAN relaxation, 6 runs (79 to 81 atoms): 21 to 45 s each on 16 vCPUs (Intel Xeon).", "r²SCAN single point, 6 runs (79 to 81 atoms): 7 to 22 s each on 16 vCPUs (Intel Xeon).", "HSE06 single point, 6 runs (79 to 81 atoms): 17 to 43 s each on 16 vCPUs (Intel Xeon)."]}